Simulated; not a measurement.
{"subject": "a clean grain boundary", "material": "WSi2 (C11b)", "boundary": "(101)[010] symmetric tilt boundary", "method": "Plane-wave PAW DFT in our DFT code, at 0 K, without vibrations or spin–orbit coupling. The cell is a periodic bicrystal of 24 atoms, with two equivalent boundaries about 12 Å apart. r²SCAN relaxed its atoms (to 0.01 eV/Å, from a shaken start in place of the program's test for saddles) and its third vector, with the other two held at r²SCAN's bulk lattice. The boundary's energy is the bicrystal's excess over the perfect crystal, on the same k-points in the plane. The work of separation is the energy to part one boundary into two faces in 4 times its repeat, so it has no plastic work and no larger reconstruction. The faces are as the cut leaves them, and may keep part of the boundary. They may also be rough, or rebuild within that repeat as they relax. r²SCAN relaxed the faces on a coarser mesh, and their energy is on one as fine as the bicrystal's. Wherever its k-points in the plane aren't the bicrystal's, the work counts from a further single point of the bicrystal on them. The values in PBEsol and RPBE are single points on r²SCAN's structures, scaled evenly to each method's own bulk volume. The bicrystal's mesh has 230 k-points, a Gaussian smearing of 0.15 eV is extrapolated to none, and the smooth cutoff's middle is 450 eV in r²SCAN, 450 eV in PBEsol and 450 eV in RPBE. The search for lower electronic states was on for these energies.", "search": "Potentials only proposed the structures. 1,018 trials, many with annealing, varied the grains' slide and the boundary's number of atoms, in repeats of up to 4 coincidence cells, at the crystal's own composition. Most ran on the learned potential NEP89, and the learned potential PET-MAD ranked the best. The first two searches, which were independent, ended on the same energy. No other form came close on the potential, and r²SCAN relaxed this one. The cut is the weakest that the potential found in 415 trials, in the boundary's own repeat and a larger one. It tried flat and wavy cuts, and others from annealing which side each atom goes to, on a fitted count of broken bonds.", "lab_check": "Our energies of conducting compounds' boundaries have no lab check, as we found no usable measurement.", "our_tests": "These are of samples from all our crystals. Of 62 boundaries searched again, about three times as long and from other seeds, 4 fell by 3 to 5% in energy and no other by over 1%. In 30, grains 1.7 times as thick changed the energy by 1.3% on average (at most 6.5%), and the excess volume by 0.03 Å (10% of its mean). Relaxing 13 again, with no symmetry and the program's own tolerances and test for saddles, left 12 within 0.5%, while one grain of the other transformed. On six, VASP's r²SCAN was within 3% of our DFT code's in the work of separation, and in the energy within 4%, or 0.003 J/m² for a twin of 0.02.", "doubts": ["Its work of separation is an upper bound, as a larger repeat or a further search may find a weaker cut."], "geometry": {"relation": "The upper grain is the lower one turned by 180° about the boundary's normal.", "disorientation_deg": 45, "lower_grain's_directions": {"x": "[010]", "y": "[-101]"}, "r²SCAN_lattice_constants_A": [3.212, 3.212, 7.804], "in_series": ["symmetric tilt about [010], at 135° (the tilt angle, which is 0° on (001))", "twins by 180° about the boundary's normal"]}, "boundary_energy_J_m2": {"r²SCAN": 0.65, "PBEsol": 0.749, "RPBE": 0.669}, "work_of_separation_J_m2": {"r²SCAN": 3.85, "PBEsol": 4.06, "RPBE": 3.18}, "agreement": "The methods agree on the sign of the boundary's energy, and span 15% of r²SCAN's value. The methods agree on the sign of the work of separation, and span 23% of r²SCAN's value.", "r²SCAN_plain_faces": {"about": "r²SCAN relaxed the perfect crystal's slab, 14 Å thick or more and in its smallest repeat, at the flat cut on this plane that the potential found weakest. Where the grains' planes differ, it's the mean of their two slabs. The work to those faces is the work of that cleaving less the boundary's energy.", "work_of_cleaving_the_perfect_crystal_J_m2": 4.55, "work_of_separation_to_those_faces_J_m2": 3.9}, "r²SCAN_form": {"about": "A bond joins unlike atoms within 3.27 Å, so any between like atoms go uncounted. An atom is disturbed if its nearest shells, of twelve or more atoms, lie, as a root mean square, over a tenth of the shortest bond from their places in either grain. A hole's radius is the distance from its middle to the nearest nucleus. Counts are for one boundary.", "excess_volume_A3_per_A2": 0.07, "repeat_in_coincidence_cells": 1, "repeat's_area_A2": 13.6, "the_boundary's_plane_is": "a mirror", "disturbed_atoms_per_nm2": 36.9, "net_bonds_missing_per_nm2": 0.0, "bonds_cut_in_separation_per_nm2": 33.2, "shortest_distances_A": {"bicrystal": {"Si–Si": 2.25, "Si–W": 2.55, "W–W": 3.21}, "bulk": {"Si–Si": 2.58, "Si–W": 2.61, "W–W": 3.21}}, "roomiest_hole's_radius_A": {"bicrystal": 2.15, "bulk": 1.74}}, "r²SCAN_sites": {"about": "The 3 most disturbed of the boundary's unlike sites, and then the bulk's.", "columns": ["element", "height_over_the_boundary_A", "in_each_repeat", "bonds", "shortest_bond_A", "mean_bond_A", "voronoi_volume_A3", "bader_charge_e"], "rows": [["W", 0.0, 1, 10, 2.6, 2.64, 14.2, 0.28], ["Si", 1.12, 2, 5, 2.55, 2.62, 13.4, -0.08], ["Si", 1.96, 2, 5, 2.6, 2.62, 13.5, -0.11], ["W", "bulk", null, 10, 2.61, 2.61, 13.4, 0.1], ["Si", "bulk", null, 5, 2.61, 2.61, 13.4, -0.05]]}, "r²SCAN_structure": {"about": "The relaxed bicrystal, in Cartesian Å. One boundary lies at z = 11.95, and the other at about 0.", "cell": [[3.212, 0.0, 0.0], [-1.606, 4.219, 0.0], [0.0, 0.0, 23.896]], "atoms": ["W 2.41 0.32 0.00", "Si -0.80 2.71 1.12", "Si 0.80 0.92 1.96", "W 0.80 3.33 3.00", "Si 2.41 1.53 4.00", "Si -0.80 3.91 4.98", "W 0.80 2.11 5.97", "Si 2.41 0.31 6.96", "Si -0.80 2.69 7.95", "W 0.80 0.88 8.94", "Si 0.80 3.30 9.99", "Si 2.41 1.51 10.82", "W -0.80 3.90 11.95", "Si 2.41 1.51 13.07", "Si 0.80 3.30 13.90", "W 0.80 0.88 14.95", "Si -0.80 2.69 15.94", "Si 2.41 0.31 16.93", "W 0.80 2.11 17.92", "Si -0.80 3.91 18.91", "Si 2.41 1.53 19.90", "W 0.80 3.33 20.89", "Si 0.80 0.92 21.94", "Si -0.80 2.71 22.77"]}, "run_times": ["search for the boundary's low forms, on the learned potential NEP89 (in LAMMPS) and the learned potential PET-MAD, 2 runs: 330 to 343 s each on 16 vCPUs (AMD EPYC).", "r²SCAN relaxation of the bulk, in our DFT code (3 atoms): 136 s on 16 vCPUs (AMD EPYC).", "r²SCAN relaxation of one form of the boundary, with single points of it and of the perfect crystal, in our DFT code (24 atoms): 57 s on 8 vCPUs (AMD EPYC).", "r²SCAN single points of the bicrystal and the perfect crystal, in our DFT code (24 atoms): 296 s on 8 vCPUs (AMD EPYC).", "search for the weakest cut, on the learned potential PET-MAD, 2 runs (24 to 96 atoms): 38 to 76 s each on 16 vCPUs (AMD EPYC, Intel Xeon).", "r²SCAN relaxation and single point of the cleaved cell, in our DFT code (24 atoms): 132 s on 16 vCPUs (AMD EPYC).", "search for the weakest cut, by annealing on broken bonds and then on the learned potential PET-MAD, 2 runs (24 to 96 atoms): 56 to 328 s each on 16 vCPUs (AMD EPYC, Intel Xeon).", "r²SCAN relaxation and single point of the cleaved cell, in our DFT code (96 atoms): 35 s on one H100.", "r²SCAN single point of the bicrystal, on the k-points of its wider cleaved cell, in our DFT code (24 atoms): 205 s on 8 vCPUs (Intel Xeon).", "PBEsol relaxation of the bulk, in our DFT code (3 atoms): 106 s on 16 vCPUs (AMD EPYC).", "PBEsol single points of the bicrystal and the perfect crystal, in our DFT code (12 atoms): 93 s on 8 vCPUs (AMD EPYC).", "PBEsol single point of the cleaved cell, in our DFT code (96 atoms): 32 s on one H100.", "PBEsol single point of the bicrystal, on the k-points of its wider cleaved cell, in our DFT code (24 atoms): 34 s on 8 vCPUs (AMD EPYC).", "RPBE relaxation of the bulk, in our DFT code (3 atoms): 105 s on 16 vCPUs (AMD EPYC).", "RPBE single points of the bicrystal and the perfect crystal, in our DFT code (12 atoms): 93 s on 8 vCPUs (AMD EPYC).", "RPBE single point of the cleaved cell, in our DFT code (96 atoms): 25 s on one H100.", "RPBE single point of the bicrystal, on the k-points of its wider cleaved cell, in our DFT code (24 atoms): 35 s on 8 vCPUs (AMD EPYC).", "search for the perfect crystal's weakest flat cut, on the learned potential PET-MAD (15 atoms): 24 s on 8 vCPUs (AMD EPYC).", "r²SCAN relaxation and single point of the cleaved cell, in our DFT code (15 atoms): 105 s on 8 vCPUs (Intel Xeon)."]}